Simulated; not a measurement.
{"formula": "V2P5", "space_group": "Pnma", "property": "altermagnetism and spin splitting", "method": {"name": "r²SCAN", "program": "dft", "known_error": "Its classing of a given order agreed with a second analysis for all 137 antiferromagnets in our tests, so it is as sure as the calculated order and structure."}, "caution": "Some of these results are doubtful; see the notes after them.", "structure": {"cell": {"a": 15.947, "b": 3.221, "c": 7.604}, "sites": [["V", "4c", 0.0952, 0.25, 0.1638], ["V", "4c", 0.2727, 0.25, 0.1756], ["P", "4c", 0.0198, 0.25, 0.8839], ["P", "4c", 0.0419, 0.25, 0.4546], ["P", "4c", 0.1202, 0.25, 0.6848], ["P", "4c", 0.3111, 0.25, 0.8476], ["P", "4c", 0.3126, 0.25, 0.4991]], "relaxed_in": "r²SCAN", "starting_structure": "a guess, made by putting other elements into another crystal's structure, and relaxing or resizing it with learned potentials"}, "values": {"is_altermagnet": false, "largest_spin_moment_within_a_sphere_μB": 0.33, "best_other_order_less_best_altermagnet_meV_per_magnetic_atom": -1.0}, "ground_state": {"method": "r²SCAN", "program": "dft", "energy_above_hull_meV_per_atom": 63, "magnetic_order": "antiferromagnetic", "kind_of_order_is_decided_in_this_method": false}, "notes_on_the_results": {"notes": ["In the calculated order, spins are parallel out to 3.22 Å, and opposed in all of the V2–V2 pairs at 4.19 Å and in all of the V1–V1 pairs at 4.24 Å. An element's sites are numbered as they come in the structure. The real crystal's pattern can be another.", "It isn't an altermagnet, since an inversion takes one spin's atoms to the other's, which makes the two spins' bands the same at every k-point. Of the orders that were searched, the best altermagnet lies within 4 meV per V of it, which is too close to rank. That compares the best order of each sort on the structure and k-points of the search's rougher runs, and so leaves out what each gains by relaxing.", "The remaining notes are on the crystal's structure and ground state.", "The magnetic order is undecided, since the lowest states are too close to rank with confidence. DFT often gives a metal weak moments that the real one lacks, so this one's may not be real."]}}